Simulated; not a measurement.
{"material": "amorphous Ge₃₆Se₆₄", "family": "chalcogenide glasses", "design": {"Ge": 36, "As": 0, "Sb": 0, "Si": 0, "Ga": 0, "chalcogens": {"Se": 100}}, "nominal_atomic_percent": {"Ge": 36, "Se": 64.0}, "method": "One small cell of this glass, which a learned potential quenched from the melt. r²SCAN-D3 in the DFT code relaxed the atoms without spin, in a cell whose volume the potential had set, and HSE06 was run on the result. A gap lies between a cell's highest filled and lowest empty levels at Γ. The gap without tail states leaves about four orbitals per hundred atoms out of each band. The formation energy is from the elements' crystals, with no correction. The quench is many orders of magnitude faster than any real melt's, and the glass has no hydrogen or pores, so a deposited film may be denser or lighter. This composition may crystallise or unmix when it is really melted. In tests r²SCAN-D3 lowered the potential's resting cells by 20 to 75 meV/atom, so the potential's structures are approximate.", "check_against_measurements": "None of these values has been checked against measurements.", "atoms_in_the_cell": {"Ge": 29, "Se": 51}, "shows_crystalline_order": false, "formation_energy_ev_per_atom": -0.178, "r2scan_gap_ev": 0.389, "r2scan_gap_without_tail_states_ev": 1.421, "hse06_gap_ev": 0.811, "hse06_gap_without_tail_states_ev": 1.932, "relaxation": {"converged": true, "steps": 9, "energy_change_ev": -1.452, "largest_force_left_ev_per_angstrom": 0.045}, "structure_from_the_learned_potential": {"cubic_cell_side_angstrom": 13.5, "positions_angstrom": {"Ge": [[9.794, 3.254, 12.879], [7.645, 11.915, 9.563], [2.001, 12.77, 5.459], [6.99, 4.553, 10.695], [2.397, 7.275, 2.273], [10.824, 12.769, 10.341], [10.891, 4.584, 10.228], [12.34, 4.837, 7.503], [0.535, 12.093, 0.948], [12.47, 9.007, 1.889], [0.087, 1.758, 3.06], [0.703, 5.064, 4.508], [5.483, 7.577, 1.875], [1.349, 6.582, 10.397], [12.315, 10.909, 5.206], [3.127, 0.554, 12.195], [8.653, 3.155, 2.487], [3.419, 3.69, 11.931], [3.542, 8.86, 9.846], [10.867, 0.239, 3.198], [4.686, 10.799, 6.91], [6.406, 3.609, 5.213], [5.663, 0.121, 9.87], [4.878, 4.492, 7.99], [5.2, 0.817, 6.081], [8.421, 8.758, 2.069], [6.982, 9.556, 9.089], [10.594, 10.087, 8.445], [7.812, 1.616, 13.087]], "Se": [[6.816, 8.114, 3.762], [1.754, 8.71, 11.402], [9.578, 12.271, 8.026], [12.113, 10.651, 10.135], [10.544, 7.816, 2.742], [13.406, 12.515, 6.573], [7.308, 2.144, 10.632], [6.576, 2.38, 7.331], [5.105, 12.744, 12.099], [0.585, 3.263, 7.85], [2.939, 6.851, 8.608], [3.25, 2.017, 10.225], [3.161, 10.711, 5.102], [3.101, 0.582, 7.134], [8.613, 0.781, 2.721], [12.154, 10.59, 0.192], [0.67, 3.975, 2.379], [11.708, 2.774, 11.51], [4.105, 5.621, 1.885], [3.722, 9.157, 1.658], [0.349, 10.077, 3.567], [12.309, 0.636, 1.267], [0.338, 7.186, 1.066], [9.116, 5.443, 11.71], [2.056, 0.411, 3.339], [5.13, 5.342, 11.955], [11.635, 9.068, 6.561], [9.074, 8.396, 9.177], [5.236, 1.936, 3.983], [6.958, 5.651, 8.654], [1.937, 7.099, 4.602], [5.671, 8.74, 10.909], [11.886, 1.728, 4.726], [8.474, 10.976, 1.612], [12.463, 6.418, 9.449], [6.893, 3.508, 0.94], [6.445, 12.317, 6.319], [8.552, 4.329, 4.534], [5.114, 5.478, 5.72], [1.824, 3.457, 5.867], [8.858, 11.891, 11.613], [3.362, 11.061, 8.88], [10.261, 3.821, 8.092], [10.629, 3.977, 1.497], [5.925, 8.8, 7.073], [1.101, 12.842, 12.085], [1.356, 4.883, 12.069], [12.047, 5.639, 5.303], [3.404, 2.24, 0.346], [10.38, 11.557, 3.965], [7.253, 7.589, 0.297]]}}, "structure_relaxed_by_dft": {"cubic_cell_side_angstrom": 13.5, "positions_angstrom": {"Ge": [[9.903, 3.004, 13.073], [7.708, 11.944, 9.825], [1.989, 12.619, 5.466], [7.05, 4.298, 10.662], [2.326, 7.384, 2.186], [10.966, 12.577, 10.393], [10.973, 4.546, 10.409], [12.476, 4.931, 7.604], [0.643, 11.94, 0.703], [12.352, 9.129, 1.819], [0.15, 1.678, 3.174], [0.797, 5.064, 4.535], [5.451, 7.685, 1.786], [1.462, 6.766, 10.383], [12.25, 10.835, 5.202], [3.094, 0.49, 12.059], [8.628, 3.226, 2.533], [3.407, 3.611, 11.889], [3.587, 9.031, 9.816], [10.839, 0.212, 3.254], [4.726, 10.819, 6.833], [6.243, 3.692, 5.222], [5.713, 0.11, 9.88], [4.748, 4.564, 8.08], [5.15, 0.837, 6.038], [8.265, 9.08, 2.0], [7.033, 9.601, 9.226], [10.546, 10.007, 8.409], [7.874, 1.322, 13.273]], "Se": [[6.754, 8.143, 3.695], [1.875, 8.797, 11.487], [9.51, 12.206, 8.148], [12.32, 10.528, 9.791], [10.406, 7.936, 2.454], [0.071, 12.124, 6.732], [7.525, 1.979, 10.748], [6.383, 2.434, 7.309], [5.111, 12.748, 12.104], [1.097, 3.929, 8.011], [2.859, 7.103, 8.493], [3.305, 2.013, 10.167], [3.339, 10.736, 4.914], [3.047, 0.511, 7.092], [8.604, 0.857, 2.88], [12.184, 10.604, 13.496], [0.771, 3.885, 2.459], [11.939, 2.867, 11.682], [4.013, 5.748, 1.713], [3.628, 9.276, 1.629], [0.247, 10.11, 3.52], [12.415, 0.565, 1.39], [0.231, 7.227, 1.055], [9.103, 5.163, 11.857], [2.052, 0.25, 3.373], [5.149, 5.212, 11.805], [11.215, 9.016, 6.362], [9.062, 8.346, 9.27], [5.197, 1.966, 3.939], [7.067, 5.397, 8.617], [1.885, 7.148, 4.537], [5.613, 8.757, 10.973], [11.988, 1.588, 4.823], [8.124, 11.291, 1.677], [12.461, 6.501, 9.569], [6.905, 3.377, 0.93], [6.431, 12.382, 6.281], [8.323, 4.515, 4.482], [4.889, 5.49, 5.781], [1.679, 3.284, 5.834], [9.037, 11.68, 11.748], [3.409, 11.193, 8.793], [10.387, 3.983, 8.198], [10.662, 3.993, 1.62], [6.017, 8.885, 7.133], [1.072, 12.788, 11.866], [1.355, 4.859, 11.769], [12.105, 5.565, 5.395], [3.115, 2.199, 0.27], [10.311, 11.565, 4.04], [7.228, 7.74, 0.235]]}}, "run_times": ["a learned potential's quench at 0.5 K/ps in LAMMPS, 4 melts to a run, 4 runs (400 atoms): 4,431 to 4,591 s each on 4 vCPUs (Intel Xeon).", "a learned potential's quench of 6 small cells in LAMMPS (80 atoms): 160 s on 4 vCPUs (Intel Xeon).", "r²SCAN-D3 relaxation, 6 runs (80 to 81 atoms): 70 to 404 s each on 16 vCPUs (AMD EPYC).", "r²SCAN-D3 single point, 6 runs (80 to 81 atoms): 10 to 28 s each on 16 vCPUs (AMD EPYC, Intel Xeon).", "HSE06 single point, 6 runs (80 to 81 atoms): 31 to 98 s each on 16 vCPUs (AMD EPYC, Intel Xeon)."]}